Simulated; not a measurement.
{"formula": "Pb3O2(SO3)", "space_group": "Cmc2_1", "property": "Bader charges", "method": {"name": "r²SCAN+rVV10, with Bader's analysis of the density", "program": "our DFT code", "known_error": "In our tests on over 100 crystals, our DFT code's and VASP's mean charges of an element differed by 0.01 e in the median, and by about 0.3 e at most, in perchlorates, where our DFT code's match a calculation with all the electrons."}, "notes": ["Sites are numbered by element in the order of the structure's list, and are given only where an element's atoms differ by 0.05 e or more.", "A Bader charge is not an oxidation state: in a salt it's usually smaller, and in an alloy it also counts how the atoms share the space.", "Our own script averages the atoms' charges, and gives any maximum of the density on a bond between two like atoms of a non-metal or metalloid to those atoms.", "The values leave out spin–orbit coupling.", "The remaining notes are on the crystal's structure and ground state.", "The gap in r²SCAN+rVV10 is typically 20 to 30% too narrow, by our tests.", "With spin–orbit coupling a gap in r²SCAN+rVV10 is usually too narrow, so it needn't be nearer the real one than the gap without."], "values": {"mean_charges_e": {"Pb": 1.33, "S": 2.57, "O": -1.31}, "charges_of_unlike_sites_e": {"O1": -1.38, "O2": -1.37, "O3": -1.21}, "mean_basin_volumes_Å3": {"Pb": 24.4, "S": 11.4, "O": 14.0}}, "structure": {"cell": {"a": 10.174, "b": 10.622, "c": 5.728}, "sites": [["Pb", "4a", 0, 0.118, 0], ["Pb", "8b", 0.2436, 0.3865, -0.002], ["S", "4a", 0, 0.3638, 0.4426], ["O", "4a", 0, 0.2252, 0.5156], ["O", "8b", 0.1213, 0.4198, 0.5661], ["O", "8b", 0.1385, 0.0018, 0.7567]], "relaxed_in": "r²SCAN+rVV10", "starting_structure": "a guess, made by putting other elements into another crystal's structure, and relaxing or resizing it with learned potentials"}, "ground_state": {"method": "r²SCAN+rVV10", "program": "our DFT code", "energy_above_hull_meV_per_atom": 59, "magnetic_order": "none"}, "run_times": {"this_property": ["Our DFT code, r²SCAN+rVV10 single point with Bader charges (18 atoms, 128 k-points): 16 s on 16 vCPUs (Intel Xeon)."]}}